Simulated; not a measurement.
{"reaction": "RhCl(CO)2 + PH3 → RhH(PH2)Cl(CO)2", "what": "Oxidative addition in the gas: the metal inserts into the P–H bond of PH3.", "about": "One reaction of two uncharged molecules in the gas. The first is a precursor for atomic layer or chemical vapour deposition, a fragment of one or the product of its earlier exchanges, and the other a co-reactant, etchant, by-product or radical that it may meet. Such reactions run where doses overlap, and are only analogues of those on a surface. The reaction was listed by rule, so the same pair may react faster in another way, and its molecules may never have been made. Each is taken as a monomer, though some, such as BH3 and many of Al's, dimerise. Formulas show which atoms are joined, and no multiple bonds.", "method": {"program": "PySCF 2.15.1, in Gaussian basis sets with density fitting. Elements beyond Kr have scalar-relativistic core potentials, and lighter ones no relativity.", "search": "The learned potential OrbMol-v2 searched each molecule's shapes, conformers and spins. It sought the path from random guesses with the bonds half made, and by drawing the free molecules together, and followed each saddle down on both sides. Isomers of one complex are taken to interconvert freely.", "structures": "The lowest few forms of each molecule and the lowest path's saddles were relaxed in ωB97X-D3(BJ), in def2-TZVP with def2-SVP on C and H. So were that path's intermediates, and the reactants' complex and the deepest one where the potential binds them by over 34 kJ/mol, in one whole spin. That functional also gave the harmonic vibrations (by finite differences), the dipoles, the Mayer bond orders and the Hirshfeld charges, whose free atoms are spherical, spin-restricted Hartree–Fock ones.", "energies": "Single points on those structures in def2-TZVPD, with no counterpoise correction. ωB97M-V is the main method, and each molecule has the spin that is lowest in it. Open shells are unrestricted, and so is a singlet saddle, pair's complex or molecule with a partly filled d shell, where ωB97X-D3(BJ) finds that lower. Those states were tested for stability only in that functional, from which the others start. The d⁰ molecules of Cr, Ru and Os were tested too, unless a doubt says otherwise, but are taken as open shells only where all four functionals prefer that by 8 kJ/mol or more, since exact exchange favours it. Other singlet molecules are restricted and untested. r²SCAN has no exact exchange, and usually puts barriers too low. Spin–orbit coupling is left out, but for the levels of free O, OH and halogen atoms, which are from separate first-order PBE0 runs in our DFT code.", "CCSD(T)": "On restricted Hartree–Fock orbitals with a frozen core, in def2-TZVPP, plus MP2's change on going to def2-QZVPP. It isn't extrapolated to a complete basis. Transition metals' outer s and p shells, and the d shells of Ga to Br and In to I, are correlated in these valence bases with no counterpoise correction, which overbinds their saddles and complexes (by up to 26 kJ/mol, or 39%, in a few tests in MP2).", "thermal_terms": "Ideal gases at 1 bar, of rigid rotors with unscaled harmonic vibrations, each in one conformer. The entropy of modes under about 100 cm⁻¹ is damped by Grimme's formula. All the methods share these terms.", "rates": "Transition-state theory from the free reactants over each saddle, with Eckart's tunnelling. That is in series with their meeting, as hard spheres 5 Å across, and with the products' parting, by detailed balance with such a meeting (or for a single product, with its falling apart at kT/h). They're forward rates, in the limit of high pressure, with any complex in a steady state. An error of 10 kJ/mol changes one eightfold at 300 °C. The shared entropies' error can be tenfold too, and isn't in the spread."}, "known_errors": ["Against measurements on small molecules, ωB97M-V missed three of our five marks. Its reaction enthalpies are off by 7 kJ/mol on average (8%) in 27 cases with no transition metal, which passed, and by 20 (24%) in 14 with one, which missed. Its 16 rates of abstraction are off threefold on average, which passed. Its 12 other rates are off twentyfold, and their changes between like cases by 106%, which missed. The worst are its only two of transition metals: Ti(NMe2)4 with NH3 is ten million times too slow, for no known reason, and Fe(CO)4 with H2, which changes spin, 20,000 times too fast. Its 20 activation energies are off by 7 kJ/mol (42%), which missed. In that order CCSD(T), which lacks that Ti case, is off by 6%, 16%, elevenfold, eightfold and 21%. Four more cases have no calculated rate. Nearly all the rates are of silanes and germanes, and none is of Mo, W, Ru, Rh or Ir, nor of an exchange between centres, a silylation, an addition to an oxo or a transfer of O.", "In 47 random cases with a rate, most of them small, a separate search from other random starts gave one over ten times higher in 1 (2%), by 300,000 times, and over ten times lower in 2.", "DFT refines only the potential's lowest saddle for a stage, unless that fails. "], "molecules": {"RhCl(CO)2": {"spin": "singlet", "charges_e": ["Rh +0.27"], "dipole_D": 3.4, "symmetry_number": 1}, "PH3": {"spin": "singlet", "reacting_bonds": ["P–H 1.42 Å, order 0.98"], "charges_e": ["P +0.02"], "dipole_D": 0.72, "symmetry_number": 3}, "RhH(PH2)Cl(CO)2": {"spin": "singlet", "reacting_bonds": ["Rh–P 2.32 Å, order 0.85", "Rh–H 1.59 Å, order 0.60"], "charges_e": ["Rh +0.18"], "dipole_D": 4.47, "symmetry_number": 1}}, "the_parted_bond_in_the_product": "P–H 1.78 Å, order 0.41", "reaction_enthalpy_at_298_K_kJ_mol": {"ωB97M-V": -49.9, "PW6B95-D3(BJ)": -44.2, "PBE0-D3(BJ)": -50.7, "r²SCAN-D4": -51.4, "CCSD(T)": -56.0, "range": "11.8 kJ/mol, 23% of their mean size", "signs": "agree"}, "of_which_zero_point_kJ_mol": 4.5, "reaction_entropy_at_298_K_J_mol_K": -149.0, "ωB97M-V_reaction_free_energy_at_1_bar_kJ_mol": {"100 °C": 6.1, "200 °C": 21.4, "300 °C": 36.4, "400 °C": 51.3}, "paths": [{"whole_spin": "singlet", "tries": 240, "path": "The lowest found. A lower one may exist.", "stages": [{"saddle_between": "the reactants' complex and the product, by descents in DFT", "imaginary_mode_cm-1": "409i", "enthalpy_over_the_free_reactants_at_298_K_kJ_mol": {"ωB97M-V": -39.5, "PW6B95-D3(BJ)": -35.4, "PBE0-D3(BJ)": -44.0, "r²SCAN-D4": -54.1, "CCSD(T)": -45.2, "range": "18.7 kJ/mol, 43% of their mean size", "signs": "agree"}, "of_which_zero_point_kJ_mol": 2.7, "entropy_at_298_K_J_mol_K": -152.4, "parting": ["P–H 2.17 Å, order 0.22"], "forming": ["Rh–P 2.30 Å, order 0.92", "Rh–H 1.53 Å, order 0.78"], "charge_on_the_first_reactants_atoms_e": 0.05, "structure_Å": "Rh 0.00 0.00 0.00; C 0.90 0.48 1.58; O 1.42 0.79 2.54; C 1.60 0.13 -1.26; O 2.41 0.30 -2.03; Cl -1.22 -0.59 -1.87; P -1.97 -0.14 1.18; H -1.94 0.87 2.17; H -0.75 1.33 0.15; H -2.92 0.51 0.36"}], "lowest_complexes_found": [{"what": "the reactants' complex", "enthalpy_over_the_free_reactants_at_298_K_kJ_mol": {"ωB97M-V": -142.8, "PW6B95-D3(BJ)": -139.3, "PBE0-D3(BJ)": -147.2, "r²SCAN-D4": -143.3, "range": "7.9 kJ/mol, 6% of their mean size", "signs": "agree"}, "entropy_at_298_K_J_mol_K": -154.4, "parting": ["P–H 1.40 Å, order 0.95"], "forming": ["Rh–P 2.29 Å, order 0.72", "Rh–H 3.15 Å, order 0.00"], "charge_on_the_first_reactants_atoms_e": -0.23}]}], "rates": {"°C": [100, 200, 300, 400], "log10_rate_constant_cm3_per_molecule_and_s": {"ωB97M-V": [-9.5, -10.0, -10.5, -10.9], "PW6B95-D3(BJ)": [-9.7, -10.4, -10.9, -11.2], "PBE0-D3(BJ)": [-9.4, -9.7, -10.2, -10.6], "r²SCAN-D4": [-9.4, -9.4, -9.7, -10.1], "CCSD(T)": [-9.4, -9.6, -10.0, -10.4], "range": [0.3, 1.0, 1.2, 1.1]}, "ωB97M-V_log10_chance_per_collision": [-0.1, -0.6, -1.2, -1.6], "ωB97M-V_limited_at_300_°C_by": "a saddle", "ωB97M-V_tunnelling_factor_at_the_highest_saddle": [1.0, 1.0, 1.0, 1.0]}, "doubts": ["A single product has to lose its energy in collisions, so at a reactor's low pressure the rate can be far lower, or the product may fall apart in another way.", "Some of these results are doubtful; see the notes after them."], "notes_on_the_results": {"doubts": ["In ωB97X-D3(BJ) RhH(PH2)Cl(CO)2 has a singlet form at least 109 kJ/mol lower, in which a new H–P bond has formed and a ligand has left the Rh, so it may not last.", "Its highest saddle lies below the free reactants in electronic energy, where transition-state theory overstates the rate. No barrier was sought on the way into the complex before it.", "At 100 °C and 1 bar a complex's free energy in ωB97M-V is 85 kJ/mol under both the free reactants' and the products'. So once collisions have cooled it the pair can be held there, and the products may come far more slowly than this rate, which counts only free reactants.", "In the product the parted bond is only 0.36 Å longer than it was, so some of it remains, as a bridge or as in a σ complex."]}, "run_times": ["search over shapes, conformers and spins, with the learned potential OrbMol-v2, 3 runs (4 to 10 atoms): 14 to 49 s each on 4 vCPUs (AMD EPYC, Intel Xeon).", "ωB97X-D3(BJ) relaxations and vibrations, and single points in four functionals, in PySCF (6 atoms): 1,873 s on 16 vCPUs (AMD EPYC).", "ωB97X-D3(BJ) relaxations and vibrations, and single points in four functionals, in PySCF (4 atoms): 21 s on 4 vCPUs (AMD EPYC).", "ωB97X-D3(BJ) relaxations and vibrations, and single points in four functionals, in PySCF (10 atoms): 1,026 s on 8 vCPUs (Intel Xeon).", "search for a reaction's path, with the learned potential OrbMol-v2, 2 runs (10 atoms): 328 to 508 s each on 16 vCPUs (AMD EPYC).", "ωB97X-D3(BJ) saddle search and vibrations, and single points in four functionals, in PySCF (10 atoms): 1,299 s on 8 vCPUs (Intel Xeon).", "ωB97X-D3(BJ) relaxation of a complex, its vibrations, and single points in four functionals, in PySCF (10 atoms): 615 s on 8 vCPUs (Intel Xeon).", "CCSD(T) in a triple-zeta basis, and MP2 in that and a quadruple-zeta one, in PySCF, 2 runs (10 atoms): 1,542 to 2,394 s each on 16 vCPUs (AMD EPYC, Intel Xeon).", "CCSD(T) in a triple-zeta basis, and MP2 in that and a quadruple-zeta one, in PySCF (6 atoms): 564 s on 8 vCPUs (AMD EPYC).", "CCSD(T) in a triple-zeta basis, and MP2 in that and a quadruple-zeta one, in PySCF (4 atoms): 7 s on 4 vCPUs (AMD EPYC)."]}